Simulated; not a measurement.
{"series": "Adsorption of trimethylsilyl compounds, Me3SiX, on Ge(100)-(2×1), with one OH and one H on each dimer, and every OH on the same side of the row", "what_changes": "the group X", "about": "These values are gathered from the members' own records, and the series may have further members that aren't given here. A pair of members is compared in the methods that have both. The methods disagree on it if two put it in opposite orders, each by more than any stated margin, and it's otherwise too close to tell if one is within that margin. Signs are counted likewise. A percentage is null where the mean size is within the margin. Agreement between methods doesn't show that they're right.", "quantities": [{"quantity": "adsorption energy, in eV", "methods_and_checks": ["Plane-wave PAW DFT, with one adsorbate in a periodic slab's cell. A learned potential proposed the poses, r²SCAN+rVV10 relaxed the best, and the other functionals took its lowest structure, which they relaxed again on metals and left as it was elsewhere, so another form may be lower in them. Each value is for the lowest structure found in which the adsorbate stays whole, counted from the clean slab and the free adsorbate, and is negative for binding. A member that reacted in every start, or in effect in its lowest structure, is missing. Reactions weren't searched for and no barrier was calculated, so a member with no remark on a lower product may be only metastable too. Members can also differ in their cell, as each one's coverage shows, and unlike surfaces in their slab's thickness and in how fully they're ended."], "members": [{"member": "SiHMe3", "note": "0.8 per nm²; no bond to the surface; the search also met a lower product of a reaction, at -1.42 eV in r²SCAN+rVV10; its class is unchecked against measurements", "r²SCAN+rVV10": -0.41, "rev-vdW-DF2": -0.36, "RPBE-D3": -0.34, "HSE06-D3": -0.44, "ωB97M-V": -0.43}, {"member": "SiMe4", "note": "0.8 per nm²; no bond to the surface; its class is unchecked against measurements", "r²SCAN+rVV10": -0.38, "rev-vdW-DF2": -0.34, "RPBE-D3": -0.4, "HSE06-D3": -0.45, "ωB97M-V": -0.41}, {"member": "SiMe3Cl", "note": "0.8 per nm²; hydrogen-bonded; the search also met a lower product of a reaction, at -0.94 eV in r²SCAN+rVV10; its class is unchecked against measurements", "r²SCAN+rVV10": -0.53, "rev-vdW-DF2": -0.48, "RPBE-D3": -0.45, "HSE06-D3": -0.56, "ωB97M-V": -0.55}, {"member": "SiMe3(NMe2)", "note": "0.8 per nm²; hydrogen-bonded; its class is unchecked against measurements", "r²SCAN+rVV10": -0.84, "rev-vdW-DF2": -0.82, "RPBE-D3": -0.77, "HSE06-D3": -0.87, "ωB97M-V": -0.79}, {"member": "SiMe3(NHSiMe3)", "note": "0.8 per nm²; hydrogen-bonded; its class is unchecked against measurements", "r²SCAN+rVV10": -0.92, "rev-vdW-DF2": -0.86, "RPBE-D3": -0.86, "HSE06-D3": -1.02, "ωB97M-V": -0.96}], "agreement": {"margin": 0.05, "all methods": {"on_each_member's_sign": {"agree": 5, "disagree": 0}, "on_each_pair's_order": {"agree": 7, "disagree": 0, "too_close_to_tell": 3}}, "rev-vdW-DF2 against r²SCAN+rVV10": {"on_each_member's_sign": {"agree": 5, "disagree": 0}, "on_each_pair's_order": {"agree": 8, "disagree": 0, "too_close_to_tell": 2}, "mean_difference": 0.044, "mean_absolute_difference_as_percent_of_the_mean_size": 7.1, "mean_absolute_difference_in_changes_between_members_as_percent_of_their_mean_size": 6.0}, "RPBE-D3 against r²SCAN+rVV10": {"on_each_member's_sign": {"agree": 5, "disagree": 0}, "on_each_pair's_order": {"agree": 8, "disagree": 0, "too_close_to_tell": 2}, "mean_difference": 0.052, "mean_absolute_difference_as_percent_of_the_mean_size": 9.7, "mean_absolute_difference_in_changes_between_members_as_percent_of_their_mean_size": 13.9}, "HSE06-D3 against r²SCAN+rVV10": {"on_each_member's_sign": {"agree": 5, "disagree": 0}, "on_each_pair's_order": {"agree": 9, "disagree": 0, "too_close_to_tell": 1}, "mean_difference": -0.052, "mean_absolute_difference_as_percent_of_the_mean_size": 8.4, "mean_absolute_difference_in_changes_between_members_as_percent_of_their_mean_size": 11.9}, "ωB97M-V against r²SCAN+rVV10": {"on_each_member's_sign": {"agree": 5, "disagree": 0}, "on_each_pair's_order": {"agree": 9, "disagree": 0, "too_close_to_tell": 1}, "mean_difference": -0.012, "mean_absolute_difference_as_percent_of_the_mean_size": 5.2, "mean_absolute_difference_in_changes_between_members_as_percent_of_their_mean_size": 12.6}}}]}